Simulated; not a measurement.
{"series": "Single impacts of Ar on β-Si₃N₄(0001) with 6.0 F and 6.0 NH per nm², along the normal, aimed at a point 0.1 Å from the highest Si atom", "what_changes": "the impact's energy", "about": "These values are gathered from the members' own records, and the series may have further members that aren't given here. A pair of members is compared in the methods that have both. The methods disagree on it if two put it in opposite orders, each by more than any stated margin, and it's otherwise too close to tell if one is within that margin. Signs are counted likewise. A percentage is null where the mean size is within the margin. Agreement between methods doesn't show that they're right.", "quantities": [{"quantity": "the share of its energy that the projectile takes away, in %", "methods_and_checks": ["Each value is from one trajectory of a neutral atom into a slab at rest, by Born–Oppenheimer dynamics in VASP in the functional that is named. It hasn't been checked against measurements. The periodic cells are small, which can change what leaves and the damage. Such cells were tested against much larger ones with Ar, on a learned potential. Where either cell lost an atom off its top, both lost as many in about 70%. The counts of broken bonds differed by 28% of their mean. Bonds are judged by distance."], "members": [{"member": "25 eV", "note": "In r²SCAN: The Ar is reflected, and keeps 2.81 eV (11.2% of its energy). Nothing else leaves within 269 fs. No bond is left broken or new.", "r²SCAN": 11.2}, {"member": "50 eV", "note": "In r²SCAN: The Ar is reflected, and keeps 2.97 eV (5.9% of its energy). Nothing else leaves within 384 fs. Once relaxed, atoms of the slab that have moved by over 1 Å: 1 F (it began 1.2 Å above the host's top). The furthest move is 3.14 Å. Bonds between its remaining atoms that are broken: 1 Si–F and 1 N–H. New ones: 1 F–H (1.07 Å). Still in the cell, but no longer within a bond's length of the slab: HF. Its own record lists a doubt.", "r²SCAN": 5.9}]}, {"quantity": "the projectile's greatest depth beneath the host's highest atom, in Å", "methods_and_checks": ["Each value is from one trajectory of a neutral atom into a slab at rest, by Born–Oppenheimer dynamics in VASP in the functional that is named. It hasn't been checked against measurements."], "members": [{"member": "25 eV", "r²SCAN": -1.22}, {"member": "50 eV", "note": "Its own record lists a doubt.", "r²SCAN": -0.92}]}, {"quantity": "the greatest kinetic energy of any of the slab's atoms, in eV", "methods_and_checks": ["Each value is from one trajectory of a neutral atom into a slab at rest, by Born–Oppenheimer dynamics in VASP in the functional that is named. It hasn't been checked against measurements."], "members": [{"member": "25 eV", "r²SCAN": 9.37}, {"member": "50 eV", "note": "Its own record lists a doubt.", "r²SCAN": 16.36}]}, {"quantity": "the potential energy at the step with the greatest force on the projectile, in eV", "methods_and_checks": ["Single points in VASP on structures from one r²SCAN trajectory for each member, counted from the slab at rest and the projectile far away. All the methods share those structures, and what an impact leaves is partly chance, so their agreement doesn't make a jump between members a trend. No such energy has been checked against a measurement."], "members": [{"member": "25 eV", "r²SCAN": 6.78, "r²SCAN+rVV10": 6.65, "PBEsol": 6.4, "RPBE": 7.22}, {"member": "50 eV", "note": "Its own record lists a doubt.", "r²SCAN": 18.96, "r²SCAN+rVV10": 18.77, "PBEsol": 17.98, "RPBE": 19.63}], "agreement": {"margin": 0.2, "all methods": {"on_each_member's_sign": {"agree": 2, "disagree": 0}, "on_each_pair's_order": {"agree": 1, "disagree": 0}}, "r²SCAN+rVV10 against r²SCAN": {"on_each_member's_sign": {"agree": 2, "disagree": 0}, "on_each_pair's_order": {"agree": 1, "disagree": 0}, "mean_difference": -0.16, "mean_absolute_difference_as_percent_of_the_mean_size": 1.2, "mean_absolute_difference_in_changes_between_members_as_percent_of_their_mean_size": 0.5}, "PBEsol against r²SCAN": {"on_each_member's_sign": {"agree": 2, "disagree": 0}, "on_each_pair's_order": {"agree": 1, "disagree": 0}, "mean_difference": -0.68, "mean_absolute_difference_as_percent_of_the_mean_size": 5.3, "mean_absolute_difference_in_changes_between_members_as_percent_of_their_mean_size": 4.9}, "RPBE against r²SCAN": {"on_each_member's_sign": {"agree": 2, "disagree": 0}, "on_each_pair's_order": {"agree": 1, "disagree": 0}, "mean_difference": 0.555, "mean_absolute_difference_as_percent_of_the_mean_size": 4.3, "mean_absolute_difference_in_changes_between_members_as_percent_of_their_mean_size": 1.9}}}]}